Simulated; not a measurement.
{"material": "P6₃/mmc Al₅C₃N(0001) on R-3m KNdTe₂(0001)", "family": "junctions of semiconductors and insulators", "design": {"substrate": "KNdTe2", "film": "Al5C3N", "fit": 1}, "method": "One abrupt interface between two stoichiometric slabs in vacuum, at 0 K, with the film strained to the substrate. Indices are on the axes of each space group's standard setting. Each crystal was relaxed beforehand in r²SCAN+rVV10 in VASP. The learned potential PET-MAD ranked its faces and endings, and with D3 chose the arrangement, and but for magnetic metals and some other magnets set the film's thinning and inner displacements and each slab's far face, which DFT holds as they are. r²SCAN+rVV10 in our DFT code (PAW, 480 eV, dipole correction) relaxed up to 6 Å on each side of the interface, and the same atoms of each slab alone, for up to three pairs of endings. The values are those of the pair with the highest work of separation less the cost of its two cuts, which is the potential's less what the bare slabs gain in DFT. Band edges are those of the unstrained bulk crystals in HSE06, plus any spin–orbit shift from r²SCAN in VASP, lined up by the atoms' potentials in each slab's middle, and followed to the interface along any field there.", "check_against_measurements": {"summary": "The valence offsets were compared with published measurements on 103 pairs, whatever face was measured, and the conduction offsets on 40, many of them derived from measured gaps. They were 0.91 and 0.93 eV off (root mean square). Half of the valence offsets were within 0.38 eV, but 19 missed by over 1 eV, and the worst by 3.9 eV. Sorted afterwards, those with a face that is said to be made neutral by a partly filled plane, or with a warning of a field, did no better than predicting no change, and those with a gap of over 6 eV were about 1.2 eV off. The work and the dipole are unchecked. About a fifth of the library was added after this comparison: most of its magnets, ordered alloys and semimetals, every crystal of over 24 atoms, and those with Pr, Nd or a noble gas.", "properties": {"valence offset": {"bar": "missed, with a mean error in a change of 0.92 eV, against a bar of 0.35 and 1.76 for predicting no change", "least_change_taken_as_resolved": "0.95 eV"}, "conduction offset": {"bar": "missed, with a mean error in a change of 0.70 eV, against a bar of 0.35 and 1.42 for predicting no change", "least_change_taken_as_resolved": "0.95 eV"}}}, "warnings": ["The 4f electrons of Nd are held in the core, as for a trivalent atom, by pslibrary's PAW files with an added f projector that was set by agreement with VASP.", "In real KNdTe₂, 4f levels can lie inside this gap, which may then be narrower, and neither code has them.", "Nothing tests how far the two crystals would react in time, or whether this interface could be grown. Other faces, endings or oxygen contents can give very different values."], "caution": "Some of these results are doubtful; see the notes after them.", "substrate": {"formula": "KNdTe2", "space_group": "R-3m", "lattice_lengths_A": [4.596, 4.596, 24.346], "face": "(0001)", "cells_in_the_ending": 2, "outer_planes_before_relaxing": "K, Te₂ at 2.3 Å", "on_the_relaxed_bare_face": "each element's outermost atom lies at a depth of 0.0 Å for K, 1.9 Å for Te and 3.7 Å for Nd", "hse06_gap_eV": 1.59, "r2scan_rvv10_gap_without_spin_orbit_coupling_eV": 1.52, "spin_orbit_coupling_included": true, "bare_ionisation_energy_eV": 2.22, "bare_electron_affinity_eV": 0.63}, "film": {"formula": "Al5C3N", "space_group": "P6_3/mmc", "lattice_lengths_A": [3.322, 3.322, 20.757], "face": "(0001)", "cells_in_the_ending": 1, "outer_planes_before_relaxing": "AlC, Al at 2.2 Å", "on_the_relaxed_bare_face": "each element's outermost atom lies at a depth of 0.0 Å for Al, 0.2 Å for C and 8.2 Å for N", "note": "The lattice lengths are the unstrained crystal's, and the bare levels the strained film's.", "hse06_gap_eV": 2.3, "r2scan_rvv10_gap_without_spin_orbit_coupling_eV": 1.8, "spin_orbit_coupling_included": false, "bare_ionisation_energy_eV": 5.39, "bare_electron_affinity_eV": 3.08}, "fit": "7 cells of Al₅C₃N(0001) on 4 of KNdTe₂(0001), with [1-540] along [1-210], in 73.2 Å² and 174 atoms; the film is strained by +4.6% and +4.6% in the plane and −1.8% along its normal", "values": {"valence_offset_eV": -2.37, "conduction_offset_eV": -1.65, "work_of_separation_J_per_m2": 0.23, "shortest_distance_across_A": 3.22, "interface_dipole_eV": 0.8, "alignment": "a broken gap (type III), with the lower conduction edge in Al₅C₃N and the higher valence edge in KNdTe₂"}, "standard_errors": {"work_of_separation_J_per_m2": 0.01, "valence_offset_eV": 0.22, "conduction_offset_eV": 0.22, "interface_dipole_eV": 0.22, "shortest_distance_across_A": 0.08}, "definitions": {"valence_offset_eV": "The film's valence edge less the substrate's.", "conduction_offset_eV": "The film's conduction edge less the substrate's.", "work_of_separation_J_per_m2": "The energy to part the interface into two relaxed slabs, with the film still strained.", "shortest_distance_across_A": "The shortest distance between an atom of the substrate and one of the film.", "interface_dipole_eV": "How far joining raises the film's levels against the substrate's, from where a common vacuum level puts them.", "standard_errors": "Rough allowances for tied endings, a field in a slab, charge in r²SCAN's bands or a semimetal's gap on the k-mesh. They aren't statistical, and leave out the method's own error."}, "search": ["the learned potential PET-MAD, with D3's dispersion, relaxed 32 placings of 2 pairs of endings, and has a work of separation of 0.33 J/m² for this one", "KNdTe₂(0001) is made neutral by a partly filled outer plane, and ends, before relaxing and in 2 cells of its face, in K, Te₂ at 2.3 Å", "Al₅C₃N ends, before relaxing and in one cell of its face, in AlC, Al at 2.2 Å", "the potential has no spin, and was given La in place of Nd"], "other_endings": ["in the same DFT with Al₅C₃N ending in AlN, AlC at 2.1 Å, which ranks 0.01 J/m² behind: valence offset −2.53 eV, conduction offset −1.82 eV, dipole +0.97 eV and work of separation 0.22 J/m², with a bare ionisation energy of 5.72 eV for Al₅C₃N and N–K nearest across (its joined cell's furthest atom, of K, moved 0.33 Å; less sure, for charge in r²SCAN's own bands)", "another pair of endings ties with the first, in this ranking or in the potential's alone, so its values could have come first"], "bonding": "shortest distance across 3.22 Å (Al–K, the film's atom first); contacts within 1.17 times their covalent radii and 0.7 Å of both atoms' shortest: Al–K 5.5 per nm² at 3.22–3.54 Å, C–K 1.4 per nm² at 3.23 Å", "structure": {"cell_A": [[-9.191, 0.0, 0.0], [4.596, -7.96, 0.0], [0.0, 0.0, 60.48]], "symbols": "K Te Te Nd Nd Te Te K K Te Te Nd Nd Te Te K K Te Te Nd Nd Te Te K K Te Te Nd Nd Te Te K K Te Te Nd Nd Te Te K K Te Te Nd Nd Te Te K Al N Al C Al C Al C Al Al N Al C Al C Al C Al Al N Al C Al C Al C Al Al N Al C Al C Al C Al Al N Al C Al C Al C Al Al N Al C Al C Al C Al Al N Al C Al C Al C Al Al N Al C Al C Al C Al Al N Al C Al C Al C Al Al N Al C Al C Al C Al Al N Al C Al C Al C Al Al N Al C Al C Al C Al Al N Al C Al C Al C Al Al N Al C Al C Al C Al", "substrate_atoms": 48, "positions_from_the_learned_potential_A": [[-2.32, -4.0, 7.72], [-4.62, -5.32, 9.67], [0.02, -5.3, 9.64], [0.02, -2.65, 11.48], [-2.32, -6.65, 11.48], [-2.3, -3.98, 13.29], [2.3, -3.98, 13.29], [-0.0, -5.31, 15.58], [-4.6, -5.31, 15.58], [-2.3, -6.63, 17.86], [0.0, -2.65, 17.86], [2.3, -3.98, 19.63], [-2.3, -3.98, 19.63], [-0.0, -5.31, 21.41], [-4.6, -5.31, 21.41], [-0.0, -2.65, 23.69], [-2.3, -6.63, 23.69], [-2.3, -3.98, 25.98], [-4.6, -7.96, 25.98], [-4.6, -5.32, 27.81], [0.01, -5.3, 27.81], [0.01, -2.64, 29.57], [-2.33, -6.62, 29.6], [-2.27, -3.95, 31.62], [-4.62, -0.02, 7.72], [-6.92, -1.34, 9.67], [-2.28, -1.32, 9.64], [2.31, -6.63, 11.48], [-4.62, -2.67, 11.48], [-4.6, -0.0, 13.29], [-0.0, -0.0, 13.29], [-2.3, -1.33, 15.58], [-6.89, -1.33, 15.58], [-4.6, -2.65, 17.86], [2.3, -6.63, 17.86], [4.6, -7.96, 19.63], [-0.0, -7.96, 19.63], [-2.3, -1.33, 21.41], [-6.89, -1.33, 21.41], [2.3, -6.63, 23.69], [-4.6, -2.65, 23.69], [0.0, -7.96, 25.98], [-6.89, -3.98, 25.98], [-6.91, -1.33, 27.83], [-2.29, -1.32, 27.81], [2.33, -6.62, 29.56], [-4.62, -2.68, 29.58], [-4.53, -0.0, 31.51], [-4.29, -3.66, 52.62], [-6.25, -3.29, 52.76], [-6.25, -3.29, 50.78], [-4.29, -3.67, 50.48], [-4.29, -3.66, 48.57], [-6.26, -3.28, 47.59], [-4.94, -1.77, 46.61], [-4.94, -1.77, 44.7], [-6.26, -3.28, 44.44], [-4.94, -1.77, 42.5], [-6.26, -3.28, 42.5], [-6.26, -3.28, 40.56], [-4.94, -1.77, 40.29], [-4.95, -1.77, 38.38], [-6.25, -3.29, 37.4], [-4.3, -3.68, 36.43], [-4.28, -3.67, 34.47], [-6.25, -3.29, 34.29], [-1.66, -5.94, 52.62], [-3.63, -5.56, 52.76], [-3.63, -5.56, 50.78], [-1.66, -5.94, 50.48], [-1.66, -5.94, 48.57], [-3.63, -5.56, 47.59], [-2.32, -4.04, 46.61], [-2.32, -4.04, 44.7], [-3.63, -5.56, 44.44], [-2.32, -4.04, 42.5], [-3.63, -5.55, 42.5], [-3.63, -5.56, 40.56], [-2.32, -4.04, 40.29], [-2.33, -4.03, 38.39], [-3.63, -5.56, 37.39], [-1.68, -5.91, 36.46], [-1.67, -5.92, 34.5], [-3.65, -5.59, 34.36], [-1.0, -2.53, 52.62], [-2.97, -2.15, 52.76], [-2.97, -2.15, 50.78], [-1.0, -2.53, 50.48], [-1.0, -2.52, 48.57], [-2.97, -2.15, 47.59], [-1.66, -0.63, 46.61], [-1.66, -0.63, 44.7], [-2.97, -2.15, 44.44], [-1.66, -0.63, 42.5], [-2.97, -2.14, 42.5], [-2.97, -2.15, 40.56], [-1.66, -0.63, 40.29], [-1.65, -0.64, 38.39], [-2.98, -2.15, 37.37], [-0.99, -2.52, 36.44], [-1.01, -2.54, 34.48], [-2.98, -2.13, 34.43], [-3.63, -0.25, 52.62], [-1.0, -7.84, 52.76], [-1.0, -7.83, 50.78], [-3.63, -0.25, 50.48], [-3.63, -0.25, 48.57], [-1.0, -7.83, 47.59], [0.31, -6.31, 46.61], [0.31, -6.32, 44.7], [-1.0, -7.83, 44.44], [0.31, -6.31, 42.5], [-1.0, -7.83, 42.5], [-1.0, -7.83, 40.56], [0.31, -6.32, 40.29], [0.31, -6.31, 38.38], [-1.01, -7.83, 37.36], [-3.61, -0.23, 36.45], [-3.64, -0.23, 34.49], [-1.04, -7.83, 34.5], [1.62, -4.8, 52.62], [-0.35, -4.42, 52.76], [-0.35, -4.42, 50.78], [1.62, -4.8, 50.48], [1.62, -4.8, 48.57], [-0.35, -4.42, 47.59], [0.96, -2.9, 46.61], [0.97, -2.9, 44.7], [-0.35, -4.42, 44.44], [0.97, -2.9, 42.5], [-0.35, -4.42, 42.5], [-0.35, -4.42, 40.56], [0.97, -2.9, 40.29], [0.96, -2.92, 38.39], [-0.35, -4.42, 37.39], [1.66, -4.81, 36.44], [1.64, -4.8, 34.49], [-0.31, -4.43, 34.41], [-6.91, -1.39, 52.62], [0.31, -1.01, 52.76], [0.31, -1.01, 50.78], [-6.91, -1.39, 50.48], [-6.91, -1.39, 48.57], [0.31, -1.01, 47.59], [-2.97, -7.45, 46.61], [-2.97, -7.45, 44.7], [0.31, -1.01, 44.44], [-2.97, -7.45, 42.5], [0.31, -1.01, 42.5], [0.31, -1.01, 40.56], [-2.97, -7.45, 40.29], [-2.97, -7.46, 38.38], [0.31, -1.02, 37.41], [-6.94, -1.43, 36.44], [-6.92, -1.41, 34.49], [0.31, -1.02, 34.29], [-4.94, -7.08, 52.62], [2.28, -6.7, 52.76], [2.28, -6.7, 50.78], [-4.94, -7.08, 50.48], [-4.94, -7.07, 48.57], [2.28, -6.69, 47.59], [-5.6, -5.18, 46.61], [-5.6, -5.18, 44.7], [2.28, -6.69, 44.44], [-5.6, -5.18, 42.5], [2.28, -6.69, 42.5], [2.28, -6.69, 40.56], [-5.6, -5.18, 40.29], [-5.59, -5.19, 38.39], [2.28, -6.7, 37.4], [-4.94, -7.1, 36.44], [-4.94, -7.1, 34.49], [2.3, -6.69, 34.33]], "relaxed_positions_A": [[-2.32, -4.0, 7.72], [-4.62, -5.32, 9.67], [0.02, -5.3, 9.64], [0.02, -2.65, 11.48], [-2.32, -6.65, 11.48], [-2.3, -3.98, 13.29], [2.3, -3.98, 13.29], [0.0, -5.31, 15.58], [-4.6, -5.31, 15.58], [-2.3, -6.63, 17.86], [0.0, -2.65, 17.86], [2.3, -3.98, 19.63], [-2.3, -3.98, 19.63], [0.0, -5.31, 21.41], [-4.6, -5.31, 21.41], [0.0, -2.65, 23.69], [-2.3, -6.63, 23.69], [-2.3, -3.98, 25.98], [-4.6, -7.96, 25.98], [-4.61, -5.32, 27.73], [0.02, -5.29, 27.77], [0.04, -2.63, 29.56], [-2.34, -6.65, 29.52], [-2.3, -3.98, 31.45], [-4.62, -0.02, 7.72], [-6.92, -1.34, 9.67], [-2.28, -1.32, 9.64], [2.31, -6.63, 11.48], [-4.62, -2.67, 11.48], [-4.6, 0.0, 13.29], [0.0, 0.0, 13.29], [-2.3, -1.33, 15.58], [-6.89, -1.33, 15.58], [-4.6, -2.65, 17.86], [2.3, -6.63, 17.86], [4.6, -7.96, 19.63], [0.0, -7.96, 19.63], [-2.3, -1.33, 21.41], [-6.89, -1.33, 21.41], [2.3, -6.63, 23.69], [-4.6, -2.65, 23.69], [0.0, -7.96, 25.98], [-6.89, -3.98, 25.98], [-6.91, -1.34, 27.74], [-2.28, -1.32, 27.77], [2.35, -6.6, 29.55], [-4.64, -2.68, 29.52], [-4.56, -0.0, 31.37], [-4.29, -3.67, 52.61], [-6.26, -3.29, 52.75], [-6.26, -3.29, 50.77], [-4.29, -3.67, 50.47], [-4.29, -3.66, 48.56], [-6.26, -3.28, 47.58], [-4.95, -1.77, 46.6], [-4.95, -1.77, 44.69], [-6.26, -3.28, 44.43], [-4.95, -1.77, 42.49], [-6.26, -3.28, 42.49], [-6.26, -3.28, 40.55], [-4.95, -1.77, 40.28], [-4.95, -1.77, 38.37], [-6.26, -3.29, 37.4], [-4.3, -3.67, 36.39], [-4.28, -3.67, 34.45], [-6.26, -3.29, 34.22], [-1.66, -5.94, 52.61], [-3.63, -5.56, 52.75], [-3.63, -5.56, 50.77], [-1.66, -5.94, 50.47], [-1.66, -5.94, 48.56], [-3.63, -5.56, 47.58], [-2.32, -4.04, 46.6], [-2.32, -4.04, 44.69], [-3.63, -5.56, 44.43], [-2.32, -4.04, 42.49], [-3.63, -5.56, 42.49], [-3.63, -5.56, 40.55], [-2.32, -4.04, 40.28], [-2.33, -4.03, 38.37], [-3.63, -5.55, 37.39], [-1.67, -5.91, 36.42], [-1.67, -5.92, 34.47], [-3.65, -5.58, 34.3], [-1.01, -2.53, 52.61], [-2.97, -2.15, 52.75], [-2.97, -2.15, 50.77], [-1.01, -2.53, 50.47], [-1.01, -2.53, 48.56], [-2.98, -2.15, 47.58], [-1.66, -0.63, 46.6], [-1.66, -0.63, 44.69], [-2.98, -2.15, 44.43], [-1.66, -0.63, 42.49], [-2.98, -2.14, 42.49], [-2.98, -2.15, 40.55], [-1.66, -0.63, 40.28], [-1.66, -0.64, 38.38], [-2.98, -2.14, 37.38], [-0.99, -2.52, 36.4], [-1.01, -2.53, 34.45], [-2.98, -2.13, 34.34], [-3.63, -0.25, 52.61], [-1.0, -7.84, 52.75], [-1.0, -7.84, 50.77], [-3.63, -0.26, 50.47], [-3.63, -0.25, 48.56], [-1.01, -7.83, 47.58], [0.31, -6.32, 46.6], [0.31, -6.32, 44.69], [-1.01, -7.83, 44.43], [0.31, -6.32, 42.49], [-1.01, -7.83, 42.49], [-1.01, -7.83, 40.55], [0.31, -6.32, 40.28], [0.31, -6.31, 38.37], [-1.01, -7.83, 37.38], [-3.61, -0.23, 36.41], [-3.64, -0.24, 34.46], [-1.04, -7.83, 34.4], [1.62, -4.8, 52.61], [-0.35, -4.43, 52.75], [-0.35, -4.42, 50.77], [1.62, -4.8, 50.47], [1.62, -4.8, 48.56], [-0.35, -4.42, 47.58], [0.96, -2.9, 46.6], [0.96, -2.91, 44.69], [-0.35, -4.42, 44.43], [0.96, -2.9, 42.49], [-0.35, -4.42, 42.49], [-0.35, -4.42, 40.55], [0.96, -2.91, 40.28], [0.95, -2.92, 38.38], [-0.35, -4.42, 37.39], [1.65, -4.8, 36.4], [1.64, -4.8, 34.47], [-0.32, -4.42, 34.31], [-6.91, -1.39, 52.61], [0.31, -1.01, 52.75], [0.31, -1.01, 50.77], [-6.91, -1.39, 50.47], [-6.91, -1.39, 48.56], [0.31, -1.01, 47.58], [-2.98, -7.45, 46.6], [-2.98, -7.45, 44.69], [0.31, -1.01, 44.43], [-2.98, -7.45, 42.49], [0.31, -1.01, 42.49], [0.31, -1.01, 40.55], [-2.98, -7.45, 40.28], [-2.97, -7.46, 38.37], [0.3, -1.02, 37.4], [-6.94, -1.42, 36.4], [-6.92, -1.4, 34.47], [0.31, -1.02, 34.22], [-4.94, -7.08, 52.61], [2.28, -6.7, 52.75], [2.28, -6.7, 50.77], [-4.94, -7.08, 50.47], [-4.95, -7.07, 48.56], [2.28, -6.7, 47.58], [-5.6, -5.18, 46.6], [-5.6, -5.18, 44.69], [2.28, -6.7, 44.43], [-5.6, -5.18, 42.49], [2.28, -6.69, 42.49], [2.28, -6.7, 40.55], [-5.6, -5.18, 40.28], [-5.6, -5.18, 38.37], [2.28, -6.7, 37.4], [-4.95, -7.1, 36.4], [-4.95, -7.09, 34.47], [2.29, -6.69, 34.24]], "largest_force_eV_per_A": 0.02}, "notes_on_the_results": {"warnings": ["KNdTe₂'s bare levels, and so the dipole, are those of its partly filled plane, and may be far from a real surface's. So may the line-up, where the crystals hardly bond.", "In the slab of Al₅C₃N, the elements' potentials have shifted from the bulk's by amounts that differ by 0.59 eV, and their mean places its edges.", "In r²SCAN's narrower gaps the two crystals' bands overlap, so charge that passes between them may make the offsets too small."]}, "run_times": ["structure search with the learned potential PET-MAD and D3 (174 atoms): 416 s on 16 vCPUs (AMD EPYC).", "r²SCAN+rVV10 potentials and edges of a bulk crystal in our DFT code, 2 runs (4 to 18 atoms): 5 to 10 s each on 16 vCPUs (AMD EPYC).", "HSE06 band edges of a bulk crystal in our DFT code (4 atoms): 37 s on 16 vCPUs (AMD EPYC).", "HSE06 band edges of a bulk crystal in our DFT code (18 atoms): 8 s on 16 vCPUs (AMD EPYC).", "r²SCAN+rVV10 relaxation of a slab in our DFT code, 5 runs (48 to 174 atoms): 42 to 596 s each on 16 vCPUs (AMD EPYC, Intel Xeon).", "r²SCAN+rVV10 single point of a slab in our DFT code, 5 runs (48 to 174 atoms): 46 to 367 s each on 16 vCPUs (AMD EPYC, Intel Xeon)."]}